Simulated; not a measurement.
{"series": "Defects on a site of C in 4H-SiC, at the charge +1", "what_changes": "the guest", "about": "These values are gathered from the members' own records, and the series may have further members that aren't given here. A pair of members is compared in the methods that have both. The methods disagree on it if two put it in opposite orders, each by more than any stated margin, and it's otherwise too close to tell if one is within that margin. Signs are counted likewise. A percentage is null where the mean size is within the margin. Agreement between methods doesn't show that they're right.", "quantities": [{"quantity": "the relaxation volume with the Fermi level tied to the conduction band's edge, in Å³", "methods_and_checks": ["Plane-wave PAW DFT, from supercells' stresses, with each method on its own lattice. Against measurements, and as a share of their mean size, HSE06 missed the volumes of 12 dopants in Si, Ge, GaAs and diamond by 20% on average, the pressure shifts of 16 levels in Si, Ge, GaAs and InP by 19%, and the traceless dipoles of 6 defects in Si and diamond by 26%, with every clear sign right. Most of those levels' shifts are largely the band's own. No other host was checked, and so no oxide or nitride."], "members": [{"member": "Al on a site of C", "note": "The search met a lower arrangement of the same atoms, as another defect or with the host rebuilt, so this one is only metastable.", "HSE06": 17.1, "DD-r²SCAN": 17.5, "r²SCAN": 17.7}, {"member": "B on a site of C", "HSE06": 5.0, "DD-r²SCAN": 5.2, "r²SCAN": 5.1}, {"member": "Cl on a site of C", "HSE06": 12.1, "DD-r²SCAN": 12.2, "r²SCAN": 12.4}, {"member": "F on a site of C", "HSE06": 4.8, "DD-r²SCAN": 4.9, "r²SCAN": 5.2}, {"member": "N on a site of C", "HSE06": -2.4, "DD-r²SCAN": -2.4, "r²SCAN": -2.3}, {"member": "O on a site of C", "HSE06": 1.6, "DD-r²SCAN": 1.8, "r²SCAN": 1.8}, {"member": "P on a site of C", "HSE06": 11.9, "DD-r²SCAN": 12.1, "r²SCAN": 12.2}, {"member": "S on a site of C", "HSE06": 10.5, "DD-r²SCAN": 10.6, "r²SCAN": 10.7}, {"member": "Se on a site of C", "HSE06": 14.2, "DD-r²SCAN": 14.3, "r²SCAN": 14.5}, {"member": "Si on a site of C", "HSE06": 14.9, "DD-r²SCAN": 15.1, "r²SCAN": 15.4}, {"member": "a vacancy of C", "HSE06": -0.9, "DD-r²SCAN": -0.6, "r²SCAN": -0.5}], "agreement": {"margin": 0.7, "all methods": {"on_each_member's_sign": {"agree": 10, "disagree": 0, "too_close_to_tell": 1}, "on_each_pair's_order": {"agree": 52, "disagree": 0, "too_close_to_tell": 3}}, "DD-r²SCAN against HSE06": {"on_each_member's_sign": {"agree": 10, "disagree": 0, "too_close_to_tell": 1}, "on_each_pair's_order": {"agree": 52, "disagree": 0, "too_close_to_tell": 3}, "mean_difference": 0.173, "mean_absolute_difference_as_percent_of_the_mean_size": 2.0, "mean_absolute_difference_in_changes_between_members_as_percent_of_their_mean_size": 1.5}, "r²SCAN against HSE06": {"on_each_member's_sign": {"agree": 10, "disagree": 0, "too_close_to_tell": 1}, "on_each_pair's_order": {"agree": 52, "disagree": 0, "too_close_to_tell": 3}, "mean_difference": 0.309, "mean_absolute_difference_as_percent_of_the_mean_size": 3.6, "mean_absolute_difference_in_changes_between_members_as_percent_of_their_mean_size": 2.3}}}]}